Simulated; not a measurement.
{"formula": "Ca4Pd4Ga3", "space_group": "C2/c", "property": "plasma frequency and Fermi velocity", "method": {"name": "r²SCAN", "program": "The DFT code and BoltzTraP2 26.3.1", "known_error": "In our tests on 28 metals, its plasma frequencies missed the measured ones by 13% in the median and were mostly too high, most of all in the magnets Fe and FeSn, at 1.7 and 2.6 times the measured."}, "notes": ["BoltzTraP2 interpolated the bands from 7774 irreducible k-points. The sums over the Fermi surface are at 300 K, without spin–orbit coupling. The plasma frequency is Drude's, unscreened. All electrons are taken to have one mean free path λ, which isn't calculated. Correlations that make electrons heavier are left out."], "structure": {"cell": {"a": 21.318, "b": 5.759, "c": 7.913, "beta": 108.66}, "sites": [["Ca", "8f", 0.0682, 0.1422, 0.1667], ["Ca", "8f", 0.1722, 0.382, 0.9013], ["Pd", "8f", 0.0624, 0.3621, 0.5219], ["Pd", "8f", 0.2219, 0.1426, 0.3091], ["Ga", "4e", 0, 0.6241, 0.25], ["Ga", "8f", 0.1715, 0.1288, 0.5562]], "relaxed_in": "r²SCAN", "starting_structure": "a guess, made by putting other elements into another crystal's structure, and relaxing or resizing it with learned potentials"}, "values": {"plasma_frequency_eV": 2.84, "rms_fermi_velocity_1e5_m_per_s": 3.76, "resistivity_times_mean_free_path_1e-16_ohm_m2": 25.4, "lowest_plasma_frequency_eV": 2.42, "highest_plasma_frequency_eV": 3.17, "resistivity_times_mean_free_path_along_best_axis_1e-16_ohm_m2": 21.8, "resistivity_times_mean_free_path_along_worst_axis_1e-16_ohm_m2": 31.8}, "ground_state": {"method": "r²SCAN", "program": "dft", "energy_above_hull_meV_per_atom": 0, "magnetic_order": "none"}, "notes_on_the_results": {"notes": ["The plasma frequency is 3.17 eV at 18° from c, 2.88 at 18° from the normal to the bc plane and 2.42 along b, with a root mean square of 2.84. On their own k-mesh, these sums have 0.46 states per eV and atom at the Fermi level.", "The resistivity times λ is 21.8 × 10⁻¹⁶ Ω m² at 26° from [10−1], 24.4 at 25° from [101] and 31.8 along b, with a harmonic mean of 25.4."]}, "run_times": {"this_property": ["r²SCAN single point with band energies, 25 runs (22 atoms, 120 k-points): from 40 s (bands at 58 k-points) to 3.7 min (bands at 706 k-points) on 16 vCPUs, summing to 50 min.", "BoltzTraP2, band interpolation and Boltzmann transport, 5 runs (22 atoms): from 4 s (7 bands, 58 irreducible k-points) to 50 s (9 bands, 2,684 irreducible k-points) on 4 vCPUs (AMD EPYC), summing to 72 s.", "BoltzTraP2, band interpolation and Boltzmann transport (22 atoms, 9 bands, 7,774 irreducible k-points): 2.3 min on 32 vCPUs (AMD EPYC).", "Together these used 15 vCPU-hours."]}}